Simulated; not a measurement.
{"material": "Fm-3m DyH₂(111) on C2/c SrSiO₃(10-1)", "family": "metals on semiconductors and insulators", "design": {"substrate": "SrSiO3", "film": "DyH2", "fit": 1}, "method": "One abrupt interface between two stoichiometric slabs in vacuum, at 0 K, with the film strained to the substrate. Indices are on the axes of each space group's standard setting. Each crystal was relaxed beforehand in r²SCAN+rVV10 in VASP. The learned potential PET-MAD ranked its faces and endings, and with D3 chose the arrangement, and but for magnetic metals and some other magnets set the film's thinning and inner displacements and each slab's far face, which DFT holds as they are. r²SCAN+rVV10 in our DFT code (PAW, 480 eV, dipole correction) relaxed up to 6 Å on each side of the interface, and the same atoms of each slab alone, for up to three pairs of endings. The values are those of the pair with the highest work of separation less the cost of its two cuts, which is the potential's less what the bare slabs gain in DFT. Band edges are those of the unstrained bulk crystals in HSE06, plus any spin–orbit shift from r²SCAN in VASP, lined up by the atoms' potentials in each slab's middle, and followed to the interface along any field there.", "check_against_measurements": {"summary": "The barriers were compared with published measurements on 249 pairs, whatever face was measured and with a pair's two barriers related by its measured gap, and were 0.45 eV off for electrons and 0.53 for holes (root mean square), with the largest misses on wide gaps. Their differences between two substrates under one metal beat predicting none, though for electrons only narrowly without the gaps of over 5 eV, but those between two metals on one substrate didn't: they were 0.44 eV off against 0.38, though 70% of those measured at 0.2 eV or more had the right sign. The works were compared with those of 62 pairs, mostly from liquid drops on ceramics or glass and then raised by 28% (the median by which the solid metals' calculated surface energies exceed their liquids' measured surface tensions), and were 0.76 J/m² too high on average, most of all on nitrides, SiC and diamond, and their differences were worse than predicting none (1.04 against 0.54 J/m²). The dipole is unchecked. Where two metals' barriers were calculated to differ by 0.65 eV or more, the measured difference was typically a third of that, so a ranking of metals is the calculation's, and may not hold in real contacts. The 25 electron barriers that were calculated at 0.6 eV or less, with 1.5 eV or more for holes, were 0.5 eV too low on average. About a fifth of the library was added after this comparison: most of its magnets, ordered alloys and semimetals, every crystal of over 24 atoms, and those with Pr, Nd or a noble gas. Eleven electron barriers with those metals, seven of them Cr's, were then 0.77 eV off, or 0.43 without Cr on BN, which was 2.2 eV too low. Three more were stopped unfinished.", "properties": {"electron barrier": {"bar": "missed, with an error in a change of substrate of 0.63 eV, against a bar of 0.40 and 1.31 for predicting no change", "least_change_taken_as_resolved": "0.65 eV"}, "hole barrier": {"bar": "missed, with an error in a change of substrate of 0.80 eV, against a bar of 0.40 and 1.71 for predicting no change", "least_change_taken_as_resolved": "0.8 eV"}}, "failed": {"a barrier's change between two metals on one substrate": "an error of 0.44 eV, against a bar of 0.40 and 0.38 for predicting no change", "work of separation": "an error in a change of 1.04 J/m², against a bar of 0.45 and 0.54 for predicting no change"}}, "known_limit": "Against measurements of liquid metals on crystals with a gap, this method's works of separation did worse than predicting no change. They are those of ideal, clean faces, and can be many times the measured ones, above all on diamond, SiC and nitrides. Where our DFT code holds a lanthanide's 4f shell in the core, it uses pslibrary's PAW files with an added f projector. That projector was set by agreement with VASP, so a repeat in VASP isn't wholly independent.", "warnings": ["The 4f electrons of Dy are held in the core, as for a trivalent atom, by pslibrary's PAW files with an added f projector that was set by agreement with VASP.", "Only those faces of SrSiO₃ that have small cells were tried, so it may have one of lower energy.", "Nothing tests how far the two crystals would react in time, or whether this interface could be grown. Other faces, endings or oxygen contents can give very different values."], "substrate": {"formula": "SrSiO3", "space_group": "C2/c", "lattice_lengths_A": [12.29, 7.119, 10.878], "face": "(10-1)", "cells_in_the_ending": 1, "outer_planes_before_relaxing": "O₂, Sr₂ at 1.0 Å, Si₂O₂ at 1.5 Å, O₄ at 1.7 Å", "on_the_relaxed_bare_face": "each element's outermost atom lies at a depth of 0.0 Å for O, 1.0 Å for Sr and 1.2 Å for Si", "hse06_gap_eV": 6.46, "r2scan_rvv10_gap_without_spin_orbit_coupling_eV": 5.24, "spin_orbit_coupling_included": true, "bare_ionisation_energy_eV": 8.01, "bare_electron_affinity_eV": 1.55}, "film": {"formula": "DyH2", "space_group": "Fm-3m", "lattice_lengths_A": [5.168, 5.168, 5.168], "face": "(111)", "cells_in_the_ending": 1, "outer_planes_before_relaxing": "H, Dy at 0.7 Å, H at 1.5 Å, H at 3.0 Å", "on_the_relaxed_bare_face": "each element's outermost atom lies at a depth of 0.0 Å for H and 0.9 Å for Dy", "note": "The lattice lengths are the unstrained crystal's, and the bare levels the strained film's.", "bare_work_function_eV": 2.96}, "fit": "8 cells of DyH₂(111) on 1 of SrSiO₃(10-1), with [10-1] along [010], in 93.2 Å² and 216 atoms; the film is strained by +3.4% and −2.6% in the plane and +0.0% along its normal", "values": {"electron_barrier_eV": 0.93, "hole_barrier_eV": 5.52, "work_of_separation_J_per_m2": 0.71, "shortest_distance_across_A": 2.25, "interface_dipole_eV": 0.48}, "standard_errors": {}, "definitions": {"electron_barrier_eV": "The substrate's conduction edge less the Fermi level.", "hole_barrier_eV": "The Fermi level less the substrate's valence edge.", "work_of_separation_J_per_m2": "The energy to part the interface into two relaxed slabs, with the film still strained.", "shortest_distance_across_A": "The shortest distance between an atom of the substrate and one of the film.", "interface_dipole_eV": "How far joining raises the film's levels against the substrate's, from where a common vacuum level puts them."}, "search": ["the learned potential PET-MAD, with D3's dispersion, relaxed 32 placings, and has a work of separation of 0.94 J/m² for this one", "SrSiO₃ ends, before relaxing and in one cell of its face, in O₂, Sr₂ at 1.0 Å, Si₂O₂ at 1.5 Å, O₄ at 1.7 Å", "DyH₂ ends, before relaxing and in one cell of its face, in H, Dy at 0.7 Å, H at 1.5 Å, H at 3.0 Å", "the potential has no spin, and was given Y in place of Dy"], "other_endings": [], "bonding": "shortest distance across 2.25 Å (Dy–O, the film's atom first); contacts within 1.17 times their covalent radii and 0.7 Å of both atoms' shortest: Dy–O 2.1 per nm² at 2.25 Å, H–Sr 2.1 per nm² at 2.42 Å", "structure": {"cell_A": [[7.119, 0.0, 0.0], [0.0, 13.089, 0.0], [0.0, 0.0, 44.8]], "symbols": "O O Sr Sr Si Si O O O O O O Sr Sr Si Si O O O O O O O O Si Si Sr Sr O O O O Sr Sr Si Si O O O O O O Sr Sr Si Si O O O O O O O O Si Si Sr Sr O O O O Sr Sr Si Si O O O O O O Sr Sr Si Si O O O O O O O O Si Si Sr Sr O O O O Sr Sr Si Si O O O O O O Sr Sr Si Si O O O O O O O O Si Si Sr Sr O O H Dy H H Dy H H Dy H H Dy H H Dy H H Dy H H Dy H H Dy H H Dy H H Dy H H Dy H H Dy H H Dy H H Dy H H Dy H H Dy H H Dy H H Dy H H Dy H H Dy H H Dy H H Dy H H Dy H H Dy H H Dy H H Dy H H Dy H H Dy H H Dy H H Dy H H Dy H H Dy H", "substrate_atoms": 120, "positions_from_the_learned_potential_A": [[2.65, 4.01, 6.71], [0.9, 10.55, 6.71], [1.97, 8.63, 7.7], [1.6, 2.08, 7.7], [3.2, 4.84, 7.92], [0.36, 11.38, 7.92], [5.82, 11.33, 8.15], [4.86, 4.78, 8.15], [6.6, 2.72, 8.39], [4.08, 9.27, 8.38], [2.85, 6.38, 8.26], [0.72, 12.92, 8.25], [5.45, 0.61, 9.27], [5.22, 7.15, 9.27], [4.81, 10.46, 9.13], [5.87, 3.92, 9.13], [0.96, 10.53, 9.28], [2.6, 3.99, 9.28], [0.64, 8.01, 9.88], [2.92, 1.47, 9.88], [4.05, 11.57, 10.0], [6.63, 5.03, 10.0], [4.9, 3.1, 10.24], [5.78, 9.64, 10.24], [0.3, 9.5, 10.39], [3.26, 2.95, 10.39], [1.66, 5.89, 10.7], [1.9, 12.43, 10.7], [6.48, 0.15, 11.36], [4.2, 6.7, 11.36], [0.67, 10.09, 11.82], [2.89, 3.55, 11.82], [5.4, 4.48, 12.41], [5.28, 11.02, 12.41], [6.82, 0.88, 12.73], [3.86, 7.42, 12.73], [2.21, 7.3, 12.92], [1.35, 0.75, 12.92], [3.1, 11.91, 13.08], [0.46, 5.36, 13.08], [6.44, 2.38, 13.11], [4.24, 8.92, 13.11], [1.78, 9.74, 13.95], [1.78, 3.2, 13.95], [1.19, 6.47, 13.95], [2.37, 13.02, 13.95], [4.5, 6.47, 13.95], [6.18, 13.02, 13.95], [4.24, 4.02, 14.79], [6.44, 10.56, 14.79], [0.46, 7.58, 14.83], [3.1, 1.03, 14.83], [1.35, 12.19, 14.99], [2.21, 5.64, 14.99], [3.86, 5.52, 15.17], [6.82, 12.07, 15.17], [5.28, 1.92, 15.5], [5.4, 8.46, 15.5], [2.9, 9.34, 16.11], [0.66, 2.79, 16.11], [4.22, 6.25, 16.55], [6.46, 12.8, 16.55], [1.84, 0.58, 17.16], [1.72, 7.13, 17.16], [3.26, 10.07, 17.49], [0.3, 3.52, 17.49], [5.77, 3.4, 17.67], [4.91, 9.95, 17.67], [6.66, 8.01, 17.83], [4.02, 1.47, 17.83], [2.88, 11.57, 17.86], [0.68, 5.03, 17.86], [5.34, 5.85, 18.7], [5.34, 12.39, 18.7], [4.75, 2.57, 18.7], [5.93, 9.12, 18.7], [0.94, 2.57, 18.7], [2.62, 9.12, 18.7], [0.68, 0.12, 19.55], [2.88, 6.67, 19.55], [4.02, 3.68, 19.58], [6.66, 10.23, 19.58], [4.91, 8.29, 19.74], [5.77, 1.75, 19.74], [0.3, 1.62, 19.92], [3.26, 8.17, 19.92], [1.74, 11.13, 20.17], [1.82, 4.58, 20.18], [6.46, 5.43, 20.87], [4.22, 11.97, 20.87], [0.64, 2.34, 21.31], [2.92, 8.88, 21.32], [5.5, 9.71, 21.89], [5.18, 3.16, 21.89], [6.84, 6.06, 22.27], [3.84, 12.6, 22.27], [2.21, 12.4, 22.47], [1.35, 5.87, 22.47], [3.05, 3.93, 22.85], [0.51, 10.47, 22.87], [6.52, 7.56, 22.76], [4.15, 1.01, 22.76], [1.67, 1.84, 23.37], [1.89, 8.38, 23.37], [1.26, 11.64, 23.63], [2.3, 5.1, 23.62], [4.54, 11.62, 23.42], [6.14, 5.08, 23.42], [4.23, 9.19, 24.31], [6.44, 2.64, 24.3], [0.51, 12.86, 24.31], [3.04, 6.31, 24.32], [1.24, 4.37, 24.7], [2.32, 10.93, 24.71], [3.96, 10.71, 24.7], [6.72, 4.16, 24.69], [5.17, 7.03, 24.87], [5.51, 0.48, 24.87], [4.68, 11.41, 25.94], [6.0, 4.87, 25.94], [1.82, 2.67, 38.09], [1.82, 4.83, 37.16], [3.59, 3.71, 36.49], [1.81, 4.81, 34.97], [3.59, 3.68, 34.2], [1.81, 2.56, 33.45], [3.58, 3.67, 31.96], [1.81, 2.53, 31.23], [1.81, 4.67, 30.39], [1.82, 2.56, 28.98], [1.82, 4.66, 28.18], [3.55, 3.48, 27.35], [0.04, 12.49, 38.09], [0.04, 1.56, 37.16], [1.81, 0.43, 36.49], [0.03, 1.54, 34.97], [1.81, 0.41, 34.2], [0.03, 12.37, 33.45], [1.8, 0.37, 31.97], [0.01, 12.33, 31.2], [0.02, 1.41, 30.5], [7.1, 12.27, 28.88], [0.06, 1.38, 28.35], [1.83, 0.34, 27.37], [5.38, 2.67, 38.09], [5.37, 4.83, 37.16], [0.03, 3.71, 36.49], [5.37, 4.81, 34.97], [0.03, 3.68, 34.2], [5.37, 2.56, 33.45], [0.03, 3.67, 31.95], [5.37, 2.54, 31.23], [5.38, 4.67, 30.4], [5.37, 2.54, 28.95], [5.4, 4.62, 28.06], [0.13, 3.4, 27.57], [3.6, 12.49, 38.09], [3.6, 1.56, 37.16], [5.37, 0.43, 36.49], [3.59, 1.54, 34.97], [5.37, 0.41, 34.2], [3.59, 12.37, 33.45], [5.36, 0.38, 31.96], [3.58, 12.34, 31.19], [3.59, 1.41, 30.48], [3.58, 12.31, 28.87], [3.57, 1.42, 28.32], [5.39, 0.5, 27.36], [1.82, 9.21, 38.09], [1.82, 11.38, 37.16], [3.59, 10.25, 36.49], [1.81, 11.35, 34.97], [3.59, 10.23, 34.2], [1.81, 9.1, 33.45], [3.57, 10.21, 31.95], [1.79, 9.08, 31.23], [1.8, 11.22, 30.39], [1.78, 9.1, 28.98], [1.78, 11.21, 28.18], [3.46, 9.95, 27.58], [0.04, 5.94, 38.09], [0.04, 8.1, 37.16], [1.81, 6.98, 36.49], [0.03, 8.08, 34.97], [1.81, 6.95, 34.2], [0.03, 5.83, 33.45], [1.8, 6.92, 31.97], [0.02, 5.79, 31.19], [0.01, 7.95, 30.48], [0.01, 5.77, 28.87], [0.03, 7.96, 28.32], [1.78, 6.89, 27.37], [5.38, 9.21, 38.09], [5.37, 11.38, 37.16], [0.03, 10.25, 36.49], [5.37, 11.35, 34.97], [0.03, 10.23, 34.2], [5.37, 9.1, 33.45], [0.02, 10.21, 31.96], [5.36, 9.09, 31.23], [5.34, 11.22, 30.39], [5.35, 9.09, 28.95], [5.32, 11.16, 28.06], [0.05, 10.02, 27.35], [3.6, 5.94, 38.09], [3.6, 8.1, 37.16], [5.37, 6.98, 36.49], [3.59, 8.08, 34.97], [5.37, 6.95, 34.2], [3.59, 5.83, 33.45], [5.36, 6.92, 31.96], [3.59, 5.79, 31.2], [3.58, 7.95, 30.51], [3.61, 5.73, 28.88], [3.54, 7.93, 28.35], [5.33, 7.04, 27.36]], "relaxed_positions_A": [[2.65, 4.01, 6.71], [0.9, 10.55, 6.71], [1.97, 8.63, 7.7], [1.6, 2.08, 7.7], [3.2, 4.84, 7.92], [0.36, 11.38, 7.92], [5.82, 11.33, 8.15], [4.86, 4.78, 8.15], [6.6, 2.72, 8.39], [4.08, 9.27, 8.38], [2.85, 6.38, 8.26], [0.72, 12.92, 8.25], [5.45, 0.61, 9.27], [5.22, 7.15, 9.27], [4.81, 10.46, 9.13], [5.87, 3.92, 9.13], [0.96, 10.53, 9.28], [2.6, 3.99, 9.28], [0.64, 8.01, 9.88], [2.92, 1.47, 9.88], [4.05, 11.57, 10.0], [6.63, 5.03, 10.0], [4.9, 3.1, 10.24], [5.78, 9.64, 10.24], [0.3, 9.5, 10.39], [3.26, 2.95, 10.39], [1.66, 5.89, 10.7], [1.9, 12.43, 10.7], [6.48, 0.15, 11.36], [4.2, 6.7, 11.36], [0.67, 10.09, 11.82], [2.89, 3.55, 11.82], [5.4, 4.48, 12.41], [5.28, 11.02, 12.41], [6.82, 0.88, 12.73], [3.86, 7.42, 12.73], [2.21, 7.3, 12.92], [1.35, 0.75, 12.92], [3.1, 11.91, 13.08], [0.46, 5.36, 13.08], [6.44, 2.38, 13.11], [4.24, 8.92, 13.11], [1.78, 9.74, 13.95], [1.78, 3.2, 13.95], [1.19, 6.47, 13.95], [2.37, 13.02, 13.95], [4.5, 6.47, 13.95], [6.18, 13.02, 13.95], [4.24, 4.02, 14.79], [6.44, 10.56, 14.79], [0.46, 7.58, 14.83], [3.1, 1.03, 14.83], [1.35, 12.19, 14.99], [2.21, 5.64, 14.99], [3.86, 5.52, 15.17], [6.82, 12.07, 15.17], [5.28, 1.92, 15.5], [5.4, 8.46, 15.5], [2.9, 9.34, 16.11], [0.66, 2.79, 16.11], [4.22, 6.25, 16.55], [6.46, 12.8, 16.55], [1.84, 0.58, 17.16], [1.72, 7.13, 17.16], [3.26, 10.07, 17.49], [0.3, 3.52, 17.49], [5.77, 3.4, 17.67], [4.91, 9.95, 17.67], [6.66, 8.01, 17.83], [4.02, 1.47, 17.83], [2.88, 11.57, 17.86], [0.68, 5.03, 17.86], [5.34, 5.85, 18.7], [5.34, 12.39, 18.7], [4.75, 2.57, 18.7], [5.93, 9.12, 18.7], [0.94, 2.57, 18.7], [2.62, 9.12, 18.7], [0.68, 0.12, 19.55], [2.88, 6.67, 19.55], [4.02, 3.68, 19.58], [6.66, 10.23, 19.58], [4.91, 8.29, 19.74], [5.77, 1.75, 19.74], [0.3, 1.62, 19.92], [3.26, 8.17, 19.92], [1.73, 11.12, 20.27], [1.83, 4.57, 20.27], [6.46, 5.48, 20.83], [4.22, 12.02, 20.83], [0.66, 2.35, 21.3], [2.9, 8.89, 21.3], [5.47, 9.75, 21.93], [5.21, 3.21, 21.93], [6.83, 6.13, 22.24], [3.86, 12.68, 22.24], [2.22, 12.5, 22.42], [1.34, 5.96, 22.42], [3.03, 4.01, 22.73], [0.53, 10.56, 22.74], [6.5, 7.64, 22.69], [4.18, 1.09, 22.69], [1.68, 1.92, 23.44], [1.88, 8.46, 23.44], [1.26, 11.72, 23.57], [2.3, 5.18, 23.56], [4.54, 11.7, 23.39], [6.15, 5.15, 23.39], [4.24, 9.26, 24.23], [6.44, 2.71, 24.23], [0.48, 12.92, 24.24], [3.08, 6.38, 24.24], [1.25, 4.42, 24.61], [2.31, 10.97, 24.62], [3.96, 10.77, 24.68], [6.72, 4.22, 24.67], [5.18, 7.09, 24.9], [5.5, 0.55, 24.9], [4.68, 11.47, 25.91], [6.01, 4.92, 25.91], [1.8, 2.65, 38.0], [1.8, 4.81, 37.07], [3.58, 3.69, 36.4], [1.8, 4.79, 34.88], [3.58, 3.66, 34.11], [1.8, 2.54, 33.36], [3.58, 3.65, 31.91], [1.81, 2.53, 31.16], [1.81, 4.64, 30.37], [1.83, 2.5, 28.94], [1.83, 4.58, 28.2], [3.57, 3.41, 27.25], [0.02, 12.47, 38.0], [0.02, 1.54, 37.07], [1.8, 0.42, 36.4], [0.02, 1.52, 34.88], [1.8, 0.39, 34.11], [0.02, 12.35, 33.36], [1.79, 0.36, 31.9], [-0.0, 12.32, 31.11], [0.02, 1.39, 30.47], [7.08, 12.25, 28.81], [0.07, 1.35, 28.35], [1.83, 0.28, 27.31], [5.36, 2.65, 38.0], [5.36, 4.81, 37.07], [0.02, 3.69, 36.4], [5.36, 4.79, 34.88], [0.02, 3.66, 34.11], [5.36, 2.54, 33.36], [0.02, 3.65, 31.9], [5.36, 2.54, 31.14], [5.38, 4.65, 30.36], [5.39, 2.5, 28.89], [5.42, 4.56, 28.05], [0.17, 3.31, 27.39], [3.58, 12.47, 38.0], [3.58, 1.54, 37.07], [5.36, 0.42, 36.4], [3.58, 1.52, 34.88], [5.36, 0.39, 34.11], [3.58, 12.35, 33.36], [5.35, 0.36, 31.9], [3.57, 12.33, 31.1], [3.59, 1.39, 30.45], [3.57, 12.28, 28.82], [3.58, 1.38, 28.33], [5.41, 0.5, 27.31], [1.8, 9.2, 38.0], [1.8, 11.36, 37.07], [3.58, 10.23, 36.4], [1.8, 11.33, 34.88], [3.58, 10.21, 34.11], [1.8, 9.08, 33.36], [3.57, 10.2, 31.9], [1.78, 9.07, 31.16], [1.78, 11.19, 30.37], [1.76, 9.04, 28.94], [1.76, 11.12, 28.2], [3.42, 9.85, 27.39], [0.02, 5.92, 38.0], [0.02, 8.09, 37.07], [1.8, 6.96, 36.4], [0.02, 8.06, 34.88], [1.8, 6.93, 34.11], [0.02, 5.81, 33.36], [1.8, 6.9, 31.9], [0.02, 5.78, 31.11], [0.01, 7.94, 30.44], [0.02, 5.74, 28.82], [0.01, 7.93, 28.33], [1.76, 6.82, 27.31], [5.36, 9.2, 38.0], [5.36, 11.36, 37.07], [0.02, 10.23, 36.4], [5.36, 11.33, 34.88], [0.02, 10.21, 34.11], [5.36, 9.08, 33.36], [0.01, 10.2, 31.91], [5.35, 9.09, 31.14], [5.34, 11.2, 30.36], [5.32, 9.05, 28.89], [5.29, 11.1, 28.05], [0.03, 9.95, 27.25], [3.58, 5.92, 38.0], [3.58, 8.09, 37.07], [5.36, 6.96, 36.4], [3.58, 8.06, 34.88], [5.36, 6.93, 34.11], [3.58, 5.81, 33.36], [5.36, 6.91, 31.9], [3.6, 5.77, 31.11], [3.57, 7.93, 30.47], [3.64, 5.71, 28.81], [3.52, 7.9, 28.35], [5.3, 7.05, 27.31]], "largest_force_eV_per_A": 0.046}, "run_times": ["structure search with the learned potential PET-MAD and D3 (216 atoms): 797 s on 16 vCPUs (AMD EPYC).", "r²SCAN+rVV10 potentials and edges of a bulk crystal in our DFT code (30 atoms): 16 s on 16 vCPUs (AMD EPYC).", "HSE06 band edges of a bulk crystal in our DFT code (30 atoms): 9 s on 60 vCPUs (AMD EPYC).", "r²SCAN+rVV10 relaxation of a slab in our DFT code, 3 runs (96 to 216 atoms): 92 to 607 s each on 16 vCPUs (Intel Xeon).", "r²SCAN+rVV10 single point of a slab in our DFT code (216 atoms): 313 s on 60 vCPUs (AMD EPYC).", "r²SCAN+rVV10 single point of a slab in our DFT code, 2 runs (96 to 120 atoms): 173 to 390 s each on 16 vCPUs (Intel Xeon)."]}